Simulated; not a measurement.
{"material": "I-42m Cu₂HgSiTe₄(110) on P6₃/mmc WSe₂(0001)", "family": "junctions of semiconductors and insulators", "design": {"substrate": "WSe2", "film": "Cu2HgSiTe4", "fit": 1}, "method": "One abrupt interface between two stoichiometric slabs in vacuum, at 0 K, with the film strained to the substrate. Indices are on the axes of each space group's standard setting. Each crystal was relaxed beforehand in r²SCAN+rVV10 in VASP. The learned potential PET-MAD ranked its faces and endings, and with D3 chose the arrangement, and but for magnetic metals and some other magnets set the film's thinning and inner displacements and each slab's far face, which DFT holds as they are. r²SCAN+rVV10 in our DFT code (PAW, 480 eV, dipole correction) relaxed up to 6 Å on each side of the interface, and the same atoms of each slab alone, for up to three pairs of endings. The values are those of the pair with the highest work of separation less the cost of its two cuts, which is the potential's less what the bare slabs gain in DFT. Band edges are those of the unstrained bulk crystals in HSE06, plus any spin–orbit shift from r²SCAN in VASP, lined up by the atoms' potentials in each slab's middle, and followed to the interface along any field there.", "check_against_measurements": {"summary": "The valence offsets were compared with published measurements on 103 pairs, whatever face was measured, and the conduction offsets on 40, many of them derived from measured gaps. They were 0.91 and 0.93 eV off (root mean square). Half of the valence offsets were within 0.38 eV, but 19 missed by over 1 eV, and the worst by 3.9 eV. Sorted afterwards, those with a face that is said to be made neutral by a partly filled plane, or with a warning of a field, did no better than predicting no change, and those with a gap of over 6 eV were about 1.2 eV off. The work and the dipole are unchecked. About a fifth of the library was added after this comparison: most of its magnets, ordered alloys and semimetals, every crystal of over 24 atoms, and those with Pr, Nd or a noble gas.", "properties": {"valence offset": {"bar": "missed, with a mean error in a change of 0.92 eV, against a bar of 0.35 and 1.76 for predicting no change", "least_change_taken_as_resolved": "0.95 eV"}, "conduction offset": {"bar": "missed, with a mean error in a change of 0.70 eV, against a bar of 0.35 and 1.42 for predicting no change", "least_change_taken_as_resolved": "0.95 eV"}}}, "known_limit": "Our DFT code often warns that a k-mesh, which is shifted off Γ, lacks the crystal's symmetry. For 107 bulk crystals with that warning, the HSE06 gaps were within 0.1 eV of VASP's. Its effect on the slabs is untested.", "warnings": ["Spin–orbit coupling may close or invert Cu₂HgSiTe₄'s gap, which these edges don't allow for, so they may be out by a few tenths of an eV.", "Nothing tests how far the two crystals would react in time, or whether this interface could be grown. Other faces, endings or oxygen contents can give very different values."], "caution": "Some of these results are doubtful; see the notes after them.", "substrate": {"formula": "WSe2", "space_group": "P6_3/mmc", "lattice_lengths_A": [3.299, 3.299, 13.083], "face": "(0001)", "cells_in_the_ending": 1, "outer_planes_before_relaxing": "Se, W at 1.7 Å", "on_the_relaxed_bare_face": "each element's outermost atom lies at a depth of 0.0 Å for Se and 1.7 Å for W", "hse06_gap_eV": 1.42, "r2scan_rvv10_gap_without_spin_orbit_coupling_eV": 1.12, "spin_orbit_coupling_included": true, "bare_ionisation_energy_eV": 5.12, "bare_electron_affinity_eV": 3.7}, "film": {"formula": "Cu2HgSiTe4", "space_group": "I-42m", "lattice_lengths_A": [6.121, 6.121, 11.793], "face": "(110)", "cells_in_the_ending": 1, "outer_planes_before_relaxing": "CuTe, HgSiTe₂ at 2.2 Å (the cut goes through a plane of Cu₂Te₂, and leaves it partly filled, with CuTe)", "on_the_relaxed_bare_face": "each element's outermost atom lies at a depth of 0.0 Å for Te, 0.8 Å for Cu, 2.2 Å for Si and 2.8 Å for Hg", "note": "The lattice lengths are the unstrained crystal's, and the bare levels the strained film's.", "hse06_gap_eV": 0.69, "r2scan_rvv10_gap_without_spin_orbit_coupling_eV": 0.3, "spin_orbit_coupling_included": true, "bare_ionisation_energy_eV": 5.22, "bare_electron_affinity_eV": 4.52}, "fit": "2 cells of Cu₂HgSiTe₄(110) on 11 of WSe₂(0001), with [1-10] along [5-4-10], in 103.7 Å² and 228 atoms; the film is strained by +3.5% and −1.8% in the plane and −0.7% along its normal", "values": {"valence_offset_eV": 0.49, "conduction_offset_eV": -0.23, "work_of_separation_J_per_m2": 0.21, "shortest_distance_across_A": 2.47, "interface_dipole_eV": 0.59, "alignment": "straddling (type I), with the lower conduction edge in Cu₂HgSiTe₄ and the higher valence edge in Cu₂HgSiTe₄"}, "standard_errors": {}, "definitions": {"valence_offset_eV": "The film's valence edge less the substrate's.", "conduction_offset_eV": "The film's conduction edge less the substrate's.", "work_of_separation_J_per_m2": "The energy to part the interface into two relaxed slabs, with the film still strained.", "shortest_distance_across_A": "The shortest distance between an atom of the substrate and one of the film.", "interface_dipole_eV": "How far joining raises the film's levels against the substrate's, from where a common vacuum level puts them."}, "search": ["the learned potential PET-MAD, with D3's dispersion, relaxed 32 placings, and has a work of separation of 0.26 J/m² for this one", "WSe₂ ends, before relaxing and in one cell of its face, in Se, W at 1.7 Å", "Cu₂HgSiTe₄ ends, before relaxing and in one cell of its face, in CuTe, HgSiTe₂ at 2.2 Å (the cut goes through a plane of Cu₂Te₂, and leaves it partly filled, with CuTe)"], "other_endings": [], "bonding": "shortest distance across 2.47 Å (Cu–Se, the film's atom first); contacts within 1.17 times their covalent radii and 0.7 Å of both atoms' shortest: Cu–Se 1.9 per nm² at 2.47–2.49 Å", "structure": {"cell_A": [[-1.65, 8.572, 0.0], [-11.548, -2.857, 0.0], [0.0, 0.0, 64.8]], "symbols": "Se W Se Se W Se Se W Se Se W Se Se W Se Se W Se Se W Se Se W Se Se W Se Se W Se Se W Se Se W Se Se W Se Se W Se Se W Se Se W Se Se W Se Se W Se Se W Se Se W Se Se W Se Se W Se Se W Se Se W Se Se W Se Se W Se Se W Se Se W Se Se W Se Se W Se Se W Se Se W Se Se W Se Se W Se Se W Se Se W Se Se W Se Se W Se Se W Se Se W Se Se W Se Se W Se Se W Se Se W Se Cu Te Hg Si Te Te Te Cu Cu Te Hg Si Te Te Te Cu Cu Te Hg Si Te Te Te Cu Cu Te Hg Si Te Te Te Cu Cu Te Hg Si Te Te Te Cu Cu Te Hg Si Te Te Te Cu Cu Te Hg Si Te Te Te Cu Cu Te Hg Si Te Te Te Cu Cu Te Hg Si Te Te Te Cu Cu Te Hg Si Te Te Te Cu Cu Te Hg Si Te Te Te Cu Cu Te Hg Si Te Te Te Cu", "substrate_atoms": 132, "positions_from_the_learned_potential_A": [[-8.24, 0.95, 6.65], [-9.89, 1.9, 8.31], [-8.24, 0.95, 9.97], [-9.9, 1.9, 13.29], [-8.25, 0.95, 14.96], [-9.9, 1.9, 16.62], [-8.25, 0.95, 19.83], [-9.9, 1.9, 21.5], [-8.25, 0.95, 23.16], [-9.91, 1.93, 26.5], [-8.27, 0.96, 28.16], [-9.92, 1.92, 29.83], [-9.89, 3.8, 6.65], [-11.54, 4.76, 8.31], [-9.89, 3.8, 9.97], [-11.55, 4.76, 13.29], [-9.9, 3.81, 14.96], [-11.55, 4.76, 16.62], [-9.9, 3.81, 19.83], [-11.55, 4.76, 21.5], [-9.9, 3.81, 23.16], [-11.56, 4.78, 26.49], [-9.92, 3.82, 28.17], [-11.6, 4.78, 29.84], [-4.94, 0.95, 6.65], [-6.59, 1.9, 8.31], [-4.95, 0.95, 9.97], [-6.6, 1.9, 13.29], [-4.95, 0.95, 14.96], [-6.6, 1.9, 16.62], [-4.95, 0.95, 19.83], [-6.6, 1.9, 21.5], [-4.95, 0.95, 23.16], [-6.62, 1.91, 26.48], [-4.94, 0.95, 28.11], [-6.57, 1.9, 29.78], [-6.59, 3.8, 6.65], [-8.24, 4.76, 8.31], [-6.59, 3.8, 9.97], [-8.25, 4.76, 13.29], [-6.6, 3.81, 14.96], [-8.25, 4.76, 16.62], [-6.6, 3.81, 19.83], [-8.25, 4.76, 21.5], [-6.6, 3.81, 23.16], [-8.28, 4.77, 26.48], [-6.6, 3.82, 28.13], [-8.25, 4.81, 29.76], [-8.24, 6.66, 6.65], [-8.24, -0.96, 8.31], [-8.24, 6.66, 9.97], [-8.25, -0.95, 13.29], [-8.25, 6.67, 14.96], [-8.25, -0.95, 16.62], [-8.25, 6.67, 19.83], [-8.25, -0.95, 21.5], [-8.25, 6.67, 23.16], [-8.28, -0.93, 26.48], [-8.26, 6.7, 28.11], [-8.26, -0.94, 29.81], [-1.64, 0.95, 6.65], [-3.3, 1.9, 8.31], [-1.65, 0.95, 9.97], [-3.3, 1.9, 13.29], [-1.65, 0.95, 14.96], [-3.3, 1.9, 16.62], [-1.65, 0.95, 19.83], [-3.3, 1.9, 21.5], [-1.65, 0.95, 23.16], [-3.3, 1.92, 26.46], [-1.66, 0.96, 28.13], [-3.31, 1.91, 29.79], [-3.29, 3.8, 6.65], [-4.95, 4.76, 8.31], [-3.3, 3.8, 9.97], [-4.95, 4.76, 13.29], [-3.3, 3.81, 14.96], [-4.95, 4.76, 16.62], [-3.3, 3.81, 19.83], [-4.95, 4.76, 21.5], [-3.3, 3.81, 23.16], [-4.96, 4.76, 26.46], [-3.31, 3.82, 28.13], [-4.96, 4.78, 29.8], [-4.94, 6.66, 6.65], [-4.95, -0.96, 8.31], [-4.95, 6.66, 9.97], [-4.95, -0.95, 13.29], [-4.95, 6.67, 14.96], [-4.95, -0.95, 16.62], [-4.95, 6.67, 19.83], [-4.95, -0.95, 21.5], [-4.95, 6.67, 23.16], [-4.96, -0.94, 26.44], [-4.97, 6.67, 28.11], [-4.95, -0.94, 29.79], [-9.89, -1.91, 6.65], [-11.54, -0.96, 8.31], [-9.89, -1.91, 9.97], [-11.55, -0.95, 13.29], [-9.9, -1.9, 14.96], [-11.55, -0.95, 16.62], [-9.9, -1.9, 19.83], [-11.55, -0.95, 21.5], [-9.9, -1.9, 23.16], [-11.55, -0.94, 26.48], [-9.91, -1.89, 28.15], [-11.57, -0.93, 29.79], [-11.54, 0.95, 6.65], [-1.65, 4.76, 8.31], [-11.54, 0.95, 9.97], [-1.65, 4.76, 13.29], [-11.55, 0.95, 14.96], [-1.65, 4.76, 16.62], [-11.55, 0.95, 19.83], [-1.65, 4.76, 21.5], [-11.55, 0.95, 23.16], [-1.66, 4.77, 26.47], [-11.56, 0.98, 28.14], [-1.67, 4.77, 29.81], [-1.64, 6.66, 6.65], [-3.3, 7.61, 8.31], [-1.65, 6.66, 9.97], [-3.3, 7.62, 13.29], [-1.65, 6.67, 14.96], [-3.3, 7.62, 16.62], [-1.65, 6.67, 19.83], [-3.3, 7.62, 21.5], [-1.65, 6.67, 23.16], [-3.31, 7.63, 26.46], [-1.67, 6.67, 28.14], [-3.34, 7.61, 29.76], [-0.73, 3.4, 57.28], [-2.59, 4.65, 58.15], [-9.99, 2.74, 55.36], [-8.6, -1.66, 56.01], [-10.57, -0.03, 55.66], [-11.65, 4.76, 56.15], [-2.19, 4.51, 53.93], [-6.03, 1.18, 53.86], [-0.54, 2.59, 53.6], [-7.88, 3.01, 53.51], [-8.66, -1.73, 51.56], [-9.47, 2.6, 51.56], [-11.42, 4.22, 51.56], [-10.63, 0.31, 51.56], [-7.92, 3.05, 49.58], [-11.96, -0.25, 49.42], [-6.18, 1.18, 49.4], [-2.14, 4.48, 49.23], [-9.48, 2.56, 47.26], [-8.64, -1.68, 47.26], [-10.59, -0.07, 47.26], [-11.46, 4.59, 47.26], [-2.15, 4.48, 45.28], [-6.18, 1.17, 45.12], [-7.0, 5.46, 45.1], [-7.92, 3.05, 44.94], [-8.66, -1.73, 42.96], [-9.47, 2.6, 42.96], [-11.42, 4.22, 42.96], [-10.63, 0.31, 42.96], [-7.92, 3.05, 40.99], [-11.96, -0.25, 40.82], [-6.18, 1.18, 40.8], [-2.14, 4.48, 40.64], [-9.48, 2.56, 38.66], [-8.64, -1.68, 38.66], [-10.59, -0.07, 38.66], [-11.46, 4.59, 38.66], [-2.14, 4.46, 36.68], [-6.19, 1.2, 36.48], [-11.8, -0.2, 36.37], [-7.89, 3.12, 36.47], [-9.17, -1.71, 34.86], [-9.43, 2.64, 34.52], [-11.51, 4.17, 34.36], [-10.72, 0.46, 34.1], [-8.05, 3.58, 32.72], [-12.48, 4.97, 32.15], [-7.33, 6.26, 57.28], [-7.54, -1.07, 58.15], [-3.39, -0.12, 55.36], [-3.65, 4.06, 56.01], [-5.62, 5.69, 55.66], [-5.05, 1.9, 56.15], [-7.14, -1.21, 53.93], [-12.63, 4.03, 53.86], [-7.14, 5.45, 53.6], [-1.28, 0.15, 53.51], [-3.71, 3.99, 51.56], [-2.87, -0.25, 51.56], [-4.82, 1.36, 51.56], [-5.69, 6.02, 51.56], [-1.32, 0.19, 49.58], [-7.01, 5.46, 49.42], [-12.78, 4.04, 49.4], [-7.09, -1.24, 49.23], [-2.88, -0.3, 47.26], [-3.69, 4.03, 47.26], [-5.64, 5.65, 47.26], [-4.86, 1.73, 47.26], [-7.1, -1.24, 45.28], [-12.78, 4.03, 45.12], [-11.95, -0.25, 45.1], [-1.32, 0.19, 44.94], [-3.71, 3.99, 42.96], [-2.87, -0.25, 42.96], [-4.82, 1.36, 42.96], [-5.69, 6.02, 42.96], [-1.32, 0.19, 40.99], [-7.01, 5.46, 40.82], [-12.78, 4.04, 40.8], [-7.09, -1.24, 40.64], [-2.88, -0.3, 38.66], [-3.69, 4.03, 38.66], [-5.64, 5.65, 38.66], [-4.86, 1.73, 38.66], [-7.07, -1.25, 36.68], [-1.33, 6.91, 36.55], [-6.83, 5.54, 36.35], [-1.35, 0.28, 36.42], [-4.23, 4.04, 34.81], [-2.77, -0.2, 34.36], [-4.89, 1.34, 34.23], [-5.78, 6.2, 34.04], [-1.22, 0.78, 32.69], [-6.29, 1.92, 32.21]], "relaxed_positions_A": [[-8.24, 0.95, 6.65], [-9.89, 1.9, 8.31], [-8.24, 0.95, 9.97], [-9.9, 1.9, 13.29], [-8.25, 0.95, 14.96], [-9.9, 1.9, 16.62], [-8.25, 0.95, 19.83], [-9.9, 1.9, 21.5], [-8.25, 0.95, 23.16], [-9.9, 1.93, 26.47], [-8.27, 0.96, 28.14], [-9.92, 1.91, 29.81], [-9.89, 3.8, 6.65], [-11.54, 4.76, 8.31], [-9.89, 3.8, 9.97], [-11.55, 4.76, 13.29], [-9.9, 3.81, 14.96], [-11.55, 4.76, 16.62], [-9.9, 3.81, 19.83], [-11.55, 4.76, 21.5], [-9.9, 3.81, 23.16], [-11.56, 4.77, 26.48], [-9.91, 3.82, 28.15], [-11.6, 4.78, 29.83], [-4.94, 0.95, 6.65], [-6.59, 1.9, 8.31], [-4.95, 0.95, 9.97], [-6.6, 1.9, 13.29], [-4.95, 0.95, 14.96], [-6.6, 1.9, 16.62], [-4.95, 0.95, 19.83], [-6.6, 1.9, 21.5], [-4.95, 0.95, 23.16], [-6.62, 1.91, 26.46], [-4.94, 0.95, 28.08], [-6.56, 1.89, 29.77], [-6.59, 3.8, 6.65], [-8.24, 4.76, 8.31], [-6.59, 3.8, 9.97], [-8.25, 4.76, 13.29], [-6.6, 3.81, 14.96], [-8.25, 4.76, 16.62], [-6.6, 3.81, 19.83], [-8.25, 4.76, 21.5], [-6.6, 3.81, 23.16], [-8.27, 4.77, 26.45], [-6.61, 3.82, 28.11], [-8.25, 4.82, 29.74], [-8.24, 6.66, 6.65], [-8.24, -0.96, 8.31], [-8.24, 6.66, 9.97], [-8.25, -0.95, 13.29], [-8.25, 6.67, 14.96], [-8.25, -0.95, 16.62], [-8.25, 6.67, 19.83], [-8.25, -0.95, 21.5], [-8.25, 6.67, 23.16], [-8.28, -0.92, 26.45], [-8.26, 6.7, 28.08], [-8.25, -0.94, 29.8], [-1.64, 0.95, 6.65], [-3.3, 1.9, 8.31], [-1.65, 0.95, 9.97], [-3.3, 1.9, 13.29], [-1.65, 0.95, 14.96], [-3.3, 1.9, 16.62], [-1.65, 0.95, 19.83], [-3.3, 1.9, 21.5], [-1.65, 0.95, 23.16], [-3.3, 1.91, 26.42], [-1.66, 0.96, 28.11], [-3.31, 1.91, 29.77], [-3.29, 3.8, 6.65], [-4.95, 4.76, 8.31], [-3.3, 3.8, 9.97], [-4.95, 4.76, 13.29], [-3.3, 3.81, 14.96], [-4.95, 4.76, 16.62], [-3.3, 3.81, 19.83], [-4.95, 4.76, 21.5], [-3.3, 3.81, 23.16], [-4.97, 4.75, 26.43], [-3.31, 3.81, 28.1], [-4.96, 4.77, 29.77], [-4.94, 6.66, 6.65], [-4.95, -0.96, 8.31], [-4.95, 6.66, 9.97], [-4.95, -0.95, 13.29], [-4.95, 6.67, 14.96], [-4.95, -0.95, 16.62], [-4.95, 6.67, 19.83], [-4.95, -0.95, 21.5], [-4.95, 6.67, 23.16], [-4.96, -0.95, 26.41], [-4.97, 6.66, 28.08], [-4.96, -0.95, 29.76], [-9.89, -1.91, 6.65], [-11.54, -0.96, 8.31], [-9.89, -1.91, 9.97], [-11.55, -0.95, 13.29], [-9.9, -1.9, 14.96], [-11.55, -0.95, 16.62], [-9.9, -1.9, 19.83], [-11.55, -0.95, 21.5], [-9.9, -1.9, 23.16], [-11.55, -0.94, 26.45], [-9.91, -1.89, 28.13], [-11.57, -0.93, 29.77], [-11.54, 0.95, 6.65], [-1.65, 4.76, 8.31], [-11.54, 0.95, 9.97], [-1.65, 4.76, 13.29], [-11.55, 0.95, 14.96], [-1.65, 4.76, 16.62], [-11.55, 0.95, 19.83], [-1.65, 4.76, 21.5], [-11.55, 0.95, 23.16], [-1.66, 4.77, 26.44], [-11.56, 0.97, 28.11], [-1.68, 4.77, 29.79], [-1.64, 6.66, 6.65], [-3.3, 7.61, 8.31], [-1.65, 6.66, 9.97], [-3.3, 7.62, 13.29], [-1.65, 6.67, 14.96], [-3.3, 7.62, 16.62], [-1.65, 6.67, 19.83], [-3.3, 7.62, 21.5], [-1.65, 6.67, 23.16], [-3.31, 7.62, 26.43], [-1.68, 6.67, 28.12], [-3.35, 7.61, 29.75], [-0.75, 3.41, 57.29], [-2.61, 4.66, 58.16], [-10.01, 2.75, 55.37], [-8.62, -1.65, 56.02], [-10.59, -0.02, 55.67], [-11.67, 4.77, 56.16], [-2.21, 4.52, 53.94], [-6.05, 1.19, 53.87], [-0.56, 2.6, 53.61], [-7.9, 3.02, 53.52], [-8.67, -1.72, 51.57], [-9.48, 2.62, 51.57], [-11.43, 4.23, 51.57], [-10.65, 0.32, 51.57], [-7.94, 3.06, 49.6], [-11.98, -0.24, 49.43], [-6.2, 1.19, 49.41], [-2.16, 4.49, 49.25], [-9.5, 2.57, 47.27], [-8.66, -1.67, 47.27], [-10.61, -0.06, 47.27], [-11.48, 4.6, 47.27], [-2.17, 4.49, 45.3], [-6.2, 1.19, 45.13], [-7.02, 5.48, 45.11], [-7.94, 3.06, 44.95], [-8.67, -1.72, 42.97], [-9.48, 2.62, 42.97], [-11.43, 4.23, 42.97], [-10.65, 0.32, 42.97], [-7.94, 3.06, 41.0], [-11.98, -0.24, 40.83], [-6.2, 1.19, 40.81], [-2.16, 4.49, 40.65], [-9.5, 2.57, 38.67], [-8.66, -1.67, 38.67], [-10.61, -0.06, 38.67], [-11.48, 4.6, 38.67], [-2.16, 4.47, 36.68], [-6.19, 1.21, 36.48], [-11.84, -0.19, 36.4], [-7.87, 3.13, 36.49], [-9.14, -1.74, 34.84], [-9.41, 2.65, 34.54], [-11.51, 4.16, 34.37], [-10.7, 0.46, 34.17], [-8.11, 3.56, 32.68], [-12.45, 4.96, 32.17], [-7.35, 6.27, 57.29], [-7.56, -1.05, 58.16], [-3.41, -0.11, 55.37], [-3.67, 4.07, 56.02], [-5.64, 5.7, 55.67], [-5.07, 1.91, 56.16], [-7.16, -1.19, 53.94], [-12.65, 4.05, 53.87], [-7.16, 5.46, 53.61], [-1.3, 0.16, 53.52], [-3.73, 4.0, 51.57], [-2.89, -0.24, 51.57], [-4.84, 1.37, 51.57], [-5.7, 6.03, 51.57], [-1.34, 0.2, 49.6], [-7.03, 5.47, 49.43], [-12.8, 4.05, 49.41], [-7.11, -1.22, 49.25], [-2.9, -0.29, 47.27], [-3.71, 4.05, 47.27], [-5.66, 5.66, 47.27], [-4.88, 1.75, 47.27], [-7.12, -1.23, 45.3], [-12.8, 4.04, 45.13], [-11.97, -0.24, 45.11], [-1.34, 0.21, 44.95], [-3.73, 4.0, 42.97], [-2.89, -0.24, 42.97], [-4.84, 1.37, 42.97], [-5.7, 6.03, 42.97], [-1.34, 0.2, 41.0], [-7.03, 5.47, 40.83], [-12.8, 4.05, 40.81], [-7.11, -1.22, 40.65], [-2.9, -0.29, 38.67], [-3.71, 4.05, 38.67], [-5.66, 5.66, 38.67], [-4.88, 1.75, 38.67], [-7.07, -1.23, 36.69], [-1.33, 6.93, 36.55], [-6.86, 5.54, 36.38], [-1.35, 0.28, 36.45], [-4.19, 4.01, 34.78], [-2.74, -0.19, 34.39], [-4.88, 1.34, 34.23], [-5.75, 6.2, 34.1], [-1.24, 0.73, 32.65], [-6.29, 1.94, 32.23]], "largest_force_eV_per_A": 0.028}, "notes_on_the_results": {"warnings": ["Cu₂HgSiTe₄'s bare levels, and so the dipole, are those of its partly filled plane, and may be far from a real surface's. So may the line-up, where the crystals hardly bond."]}, "run_times": ["structure search with the learned potential PET-MAD and D3 (228 atoms): 373 s on 16 vCPUs (AMD EPYC).", "r²SCAN+rVV10 potentials and edges of a bulk crystal in our DFT code, 2 runs (6 to 8 atoms): 6 to 10 s each on 16 vCPUs (AMD EPYC).", "HSE06 band edges of a bulk crystal in our DFT code, 2 runs (6 to 8 atoms): 15 to 24 s each on 16 vCPUs (AMD EPYC).", "r²SCAN+rVV10 relaxation of a slab in our DFT code, 3 runs (96 to 228 atoms): 125 to 1,750 s each on 16 vCPUs (AMD EPYC).", "r²SCAN+rVV10 single point of a slab in our DFT code (228 atoms): 811 s on 60 vCPUs (Intel Xeon).", "r²SCAN+rVV10 single point of a slab in our DFT code, 2 runs (96 to 132 atoms): 178 to 262 s each on 16 vCPUs (AMD EPYC)."]}